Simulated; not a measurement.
{"formula": "ScSnF7", "space_group": "P2_1/c", "property": "effective masses", "method": {"name": "r²SCAN without spin–orbit coupling or phonons, as the bare bands' conductivity masses, averaged over each edge's carriers at 300 K", "program": "The DFT code and BoltzTraP2 26.3.1", "known_error": "We have no test on bands as narrow as its holes', whose masses depend strongly on the functional, and whose real carriers often hop as small polarons, while in our tests the electrons' masses of 12 semiconductors were 8% off HSE06's."}, "notes": ["A carrier's mass is the harmonic mean over directions.", "The distance to the next band is the least at one k-point, among the states within 0.1 eV of the edge.", "A density-of-states mass gives the effective density of states at 300 K, and can lie under the conductivity mass where a band isn't parabolic.", "Values are capped at 50 mₑ. A heavier mass is only rough, and the interpolation's noise can make it far too light.", "Coordinates of k are in the reciprocal axes of the conventional cell.", "The remaining notes are on the crystal's structure and ground state.", "The gap of a halide in r²SCAN is typically 25 to 35% too narrow, by our tests."], "values": {"electron_mass_mₑ": 1.3, "electron_masses_by_direction_mₑ": {"at 17° from the normal to the ab plane": 1.1, "along b": 1.4, "at 17° from a": 1.6}, "electron_density_of_states_mass_mₑ": 1.2, "effective_density_of_conduction_states_at_300_K_per_cm3": 3.3e+19, "conduction_bottom_at": "Γ", "distance_to_the_next_conduction_band_eV": 0.17, "hole_mass_mₑ": "over 50", "hole_masses_by_direction_mₑ": {"along b": 40, "at 4° from the normal to the ab plane": "over 50", "at 4° from a": "over 50"}, "hole_density_of_states_mass_mₑ": 28, "effective_density_of_valence_states_at_300_K_per_cm3": 3.6e+21, "valence_top_at": "zone-boundary point k = (0.5, 0, 0)", "distance_to_the_next_valence_band_eV": 0.0}, "structure": {"cell": {"a": 8.481, "b": 5.375, "c": 11.512, "beta": 116.64}, "sites": [["Sc", "4e", 0.1828, 0.2412, 0.266], ["Sn", "4e", 0.2701, 0.7391, 0.0436], ["F", "4e", 0.0129, 0.7471, 0.9451], ["F", "4e", 0.0255, 0.5753, 0.7352], ["F", "4e", 0.254, 0.5302, 0.1801], ["F", "4e", 0.2731, 0.0211, 0.1539], ["F", "4e", 0.2647, 0.0735, 0.4502], ["F", "4e", 0.2942, 0.546, 0.4152], ["F", "4e", 0.4732, 0.2148, 0.3615]], "relaxed_in": "r²SCAN", "starting_structure": "a guess, made by putting other elements into another crystal's structure, and relaxing or resizing it with learned potentials"}, "ground_state": {"method": "r²SCAN", "program": "dft", "energy_above_hull_meV_per_atom": 0, "magnetic_order": "none"}, "notes_on_the_results": {"notes": ["The valence band comes within 0.02 eV of its top at Γ too.", "Holes, whose edge lies at the zone-boundary point k = (0.5, 0, 0): 40.3 mₑ along b, 56 at 4° from the normal to the ab plane and 130 at 4° from a, with a harmonic mean of 60. Their band comes within 0.02 eV of that edge at Γ, where the gap counts as direct. Their density-of-states mass, with all bands and valleys, is 27.5 mₑ. At the edge's own wavevector, the next band lies 0.03 eV lower. Among the states within 0.1 eV of the edge, that vertical distance falls to zero."]}, "run_times": {"this_property": ["r²SCAN single point with band energies, 5 runs (36 atoms, 24 k-points): from 15 s (bands at 39 k-points) to 71 s (bands at 320 k-points) on 16 vCPUs (AMD EPYC), summing to 3.0 min.", "r²SCAN single point with band energies (36 atoms, 24 k-points, bands at 1 k-point): 16 s on 4 vCPUs (AMD EPYC).", "BoltzTraP2, band interpolation and Boltzmann transport (36 atoms, 22 bands, 259 irreducible k-points): 5 s on 4 vCPUs (AMD EPYC).", "Together these used 49 vCPU-minutes."]}}